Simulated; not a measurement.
{"material": "amorphous As₂₈S₇₂", "family": "chalcogenide glasses", "design": {"Ge": 0, "As": 28, "Sb": 0, "Si": 0, "Ga": 0, "chalcogens": {"S": 100}}, "nominal_atomic_percent": {"As": 28, "S": 72.0}, "method": "One small cell of this glass, which a learned potential quenched from the melt. r²SCAN-D3 in the DFT code relaxed the atoms without spin, in a cell whose volume the potential had set, and HSE06 was run on the result. A gap lies between a cell's highest filled and lowest empty levels at Γ. The gap without tail states leaves about four orbitals per hundred atoms out of each band. The formation energy is from the elements' crystals, with no correction. The quench is many orders of magnitude faster than any real melt's, and the glass has no hydrogen or pores, so a deposited film may be denser or lighter. This composition may crystallise or unmix when it is really melted. In tests r²SCAN-D3 lowered the potential's resting cells by 20 to 75 meV/atom, so the potential's structures are approximate.", "check_against_measurements": "None of these values has been checked against measurements.", "atoms_in_the_cell": {"As": 22, "S": 56}, "shows_crystalline_order": false, "formation_energy_ev_per_atom": -0.011, "r2scan_gap_ev": 0.627, "r2scan_gap_without_tail_states_ev": 2.106, "hse06_gap_ev": 0.904, "hse06_gap_without_tail_states_ev": 2.733, "relaxation": {"converged": true, "steps": 50, "energy_change_ev": -3.275, "largest_force_left_ev_per_angstrom": 0.037}, "structure_from_the_learned_potential": {"cubic_cell_side_angstrom": 12.858, "positions_angstrom": {"As": [[1.897, 10.579, 4.42], [1.257, 5.859, 11.875], [7.138, 9.4, 11.599], [10.228, 8.2, 7.532], [7.852, 3.626, 6.745], [2.827, 12.699, 6.549], [4.352, 3.678, 7.161], [9.545, 10.758, 5.658], [2.099, 2.874, 4.808], [10.907, 7.012, 10.4], [4.106, 11.5, 12.526], [7.239, 3.103, 1.285], [3.822, 6.421, 3.538], [0.708, 11.091, 0.387], [6.443, 4.434, 12.135], [12.127, 4.295, 8.46], [9.066, 5.561, 4.542], [6.315, 1.531, 9.786], [4.227, 2.913, 12.582], [8.768, 0.264, 3.429], [6.117, 11.481, 4.254], [4.191, 7.637, 11.991]], "S": [[10.217, 1.532, 9.459], [10.648, 4.75, 10.085], [10.686, 9.186, 0.291], [11.438, 2.151, 2.376], [3.425, 9.127, 5.38], [10.56, 2.942, 0.681], [1.438, 4.895, 5.723], [12.192, 7.632, 8.645], [7.964, 3.573, 4.467], [11.339, 9.924, 4.474], [9.01, 7.75, 9.381], [5.666, 10.024, 0.39], [2.304, 7.139, 1.985], [9.499, 5.196, 6.758], [0.737, 3.645, 11.581], [5.8, 7.976, 10.451], [3.129, 12.513, 4.301], [10.949, 11.445, 10.802], [10.5, 8.17, 3.808], [6.526, 11.32, 6.539], [8.895, 1.816, 0.332], [1.576, 5.35, 1.244], [8.479, 6.256, 1.468], [12.825, 12.112, 2.309], [1.069, 11.274, 6.41], [6.762, 0.781, 4.368], [10.279, 11.141, 12.729], [8.401, 5.893, 12.326], [4.339, 3.139, 4.958], [3.296, 10.617, 10.547], [6.937, 11.096, 10.054], [2.471, 8.827, 11.002], [10.048, 0.102, 5.299], [7.921, 8.459, 5.802], [12.041, 6.846, 4.186], [4.603, 8.564, 3.788], [8.082, 10.938, 3.179], [12.681, 9.028, 0.834], [6.719, 7.189, 1.974], [4.217, 1.713, 10.677], [7.432, 3.403, 10.421], [11.494, 0.586, 10.79], [1.667, 1.786, 6.766], [11.153, 5.024, 3.778], [1.058, 3.332, 9.611], [3.365, 5.706, 11.071], [6.52, 9.306, 6.959], [5.535, 1.643, 1.043], [2.737, 10.531, 1.191], [10.312, 10.466, 7.762], [6.143, 5.062, 7.124], [0.286, 1.208, 1.755], [7.282, 12.804, 11.188], [5.339, 5.594, 2.013], [2.878, 5.447, 7.039], [11.299, 2.199, 7.882]]}}, "structure_relaxed_by_dft": {"cubic_cell_side_angstrom": 12.858, "positions_angstrom": {"As": [[2.382, 9.619, 5.259], [0.913, 6.268, 12.295], [6.646, 9.981, 11.549], [10.348, 8.347, 8.086], [7.171, 3.636, 6.604], [2.976, 12.197, 7.026], [3.861, 3.356, 7.403], [9.84, 10.744, 5.756], [2.26, 1.543, 4.622], [10.722, 7.014, 10.953], [3.526, 12.132, 12.847], [7.336, 3.438, 0.828], [4.092, 6.053, 2.993], [0.385, 11.538, 0.79], [6.327, 4.364, 11.525], [11.9, 4.701, 8.491], [8.514, 5.579, 4.541], [6.16, 1.342, 9.239], [4.348, 2.956, 12.201], [9.086, 0.413, 3.505], [6.785, 10.998, 3.641], [3.71, 8.3, 12.311]], "S": [[10.837, 1.556, 9.51], [10.395, 4.904, 10.086], [10.605, 9.752, 12.698], [11.276, 2.835, 1.72], [3.828, 7.929, 5.864], [10.403, 2.465, 12.736], [1.616, 3.722, 4.776], [12.228, 7.99, 9.16], [7.652, 3.432, 4.355], [11.975, 9.902, 5.001], [8.996, 8.067, 9.906], [5.58, 11.204, 0.311], [2.199, 7.222, 2.394], [8.469, 5.492, 6.794], [0.469, 4.085, 11.735], [5.314, 8.336, 10.728], [3.758, 11.441, 5.008], [12.106, 11.527, 10.262], [11.507, 8.209, 4.092], [7.082, 10.799, 5.993], [8.573, 1.606, 0.206], [0.885, 5.814, 1.718], [8.848, 6.944, 1.546], [12.459, 12.64, 2.655], [1.91, 10.188, 7.392], [6.84, 0.363, 4.026], [10.648, 11.55, 11.884], [9.173, 5.868, 12.73], [4.222, 1.843, 5.735], [2.901, 11.146, 10.829], [6.478, 11.065, 9.556], [1.967, 9.394, 11.216], [10.106, 0.095, 5.543], [8.665, 8.335, 4.981], [11.718, 6.538, 5.429], [4.942, 7.801, 4.156], [8.93, 11.071, 2.88], [12.284, 9.54, 1.167], [7.02, 7.902, 1.413], [4.401, 1.327, 10.628], [7.25, 3.231, 9.814], [12.605, 0.604, 10.23], [1.137, 0.515, 6.28], [10.843, 5.18, 4.252], [0.91, 4.005, 9.767], [3.102, 6.154, 11.828], [7.359, 8.811, 6.431], [5.438, 2.211, 1.18], [2.421, 10.827, 1.499], [10.103, 10.662, 7.94], [5.277, 4.913, 6.587], [0.091, 1.678, 1.968], [7.676, 12.682, 9.984], [5.592, 6.399, 1.223], [1.833, 4.159, 6.75], [11.21, 2.594, 7.82]]}}, "run_times": ["a learned potential's quench at 0.5 K/ps in LAMMPS, 4 melts to a run, 4 runs (400 atoms): 6,921 to 7,105 s each on 4 vCPUs (AMD EPYC).", "a learned potential's quench of 6 small cells in LAMMPS (79 atoms): 285 s on 4 vCPUs (AMD EPYC).", "r²SCAN-D3 relaxation, 6 runs (78 to 79 atoms): 87 to 812 s each on 16 vCPUs (AMD EPYC, Intel Xeon).", "r²SCAN-D3 single point, 6 runs (78 to 79 atoms): 7 to 19 s each on 16 vCPUs (AMD EPYC, Intel Xeon).", "HSE06 single point, 6 runs (78 to 79 atoms): 14 to 43 s each on 16 vCPUs (AMD EPYC, Intel Xeon)."]}